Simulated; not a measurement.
{"material": "I4/m Ta₄N₅(001) on P6₃/mmc MnTe(11-20)", "family": "metals on semiconductors and insulators", "design": {"substrate": "MnTe", "film": "Ta4N5", "fit": 1}, "method": "One abrupt interface between two stoichiometric slabs in vacuum, at 0 K, with the film strained to the substrate. Indices are on the axes of each space group's standard setting. Each crystal was relaxed beforehand in r²SCAN+rVV10 in VASP. The learned potential PET-MAD ranked its faces and endings, and with D3 chose the arrangement, and but for magnetic metals and some other magnets set the film's thinning and inner displacements and each slab's far face, which DFT holds as they are. r²SCAN+rVV10 in our DFT code (PAW, 480 eV, dipole correction) relaxed up to 6 Å on each side of the interface, and the same atoms of each slab alone, for up to three pairs of endings. The values are those of the pair with the highest work of separation less the cost of its two cuts, which is the potential's less what the bare slabs gain in DFT. Band edges are those of the unstrained bulk crystals in HSE06, plus any spin–orbit shift from r²SCAN in VASP, lined up by the atoms' potentials in each slab's middle, and followed to the interface along any field there.", "check_against_measurements": {"summary": "The barriers were compared with published measurements on 249 pairs, whatever face was measured and with a pair's two barriers related by its measured gap, and were 0.45 eV off for electrons and 0.53 for holes (root mean square), with the largest misses on wide gaps. Their differences between two substrates under one metal beat predicting none, though for electrons only narrowly without the gaps of over 5 eV, but those between two metals on one substrate didn't: they were 0.44 eV off against 0.38, though 70% of those measured at 0.2 eV or more had the right sign. The works were compared with those of 62 pairs, mostly from liquid drops on ceramics or glass and then raised by 28% (the median by which the solid metals' calculated surface energies exceed their liquids' measured surface tensions), and were 0.76 J/m² too high on average, most of all on nitrides, SiC and diamond, and their differences were worse than predicting none (1.04 against 0.54 J/m²). The dipole is unchecked. Where two metals' barriers were calculated to differ by 0.65 eV or more, the measured difference was typically a third of that, so a ranking of metals is the calculation's, and may not hold in real contacts. The 25 electron barriers that were calculated at 0.6 eV or less, with 1.5 eV or more for holes, were 0.5 eV too low on average. About a fifth of the library was added after this comparison: most of its magnets, ordered alloys and semimetals, every crystal of over 24 atoms, and those with Pr, Nd or a noble gas. Eleven electron barriers with those metals, seven of them Cr's, were then 0.77 eV off, or 0.43 without Cr on BN, which was 2.2 eV too low. Three more were stopped unfinished.", "properties": {"electron barrier": {"bar": "missed, with an error in a change of substrate of 0.63 eV, against a bar of 0.40 and 1.31 for predicting no change", "least_change_taken_as_resolved": "0.65 eV"}, "hole barrier": {"bar": "missed, with an error in a change of substrate of 0.80 eV, against a bar of 0.40 and 1.71 for predicting no change", "least_change_taken_as_resolved": "0.8 eV"}}, "failed": {"a barrier's change between two metals on one substrate": "an error of 0.44 eV, against a bar of 0.40 and 0.38 for predicting no change", "work of separation": "an error in a change of 1.04 J/m², against a bar of 0.45 and 0.54 for predicting no change"}}, "known_limit": "Against measurements of liquid metals on crystals with a gap, this method's works of separation did worse than predicting no change. They are those of ideal, clean faces, and can be many times the measured ones, above all on diamond, SiC and nitrides.", "warnings": ["HSE06 can miss a magnet's gap by over 1 eV. It makes those of iron(III)'s and chromium(III)'s oxides too wide, and those of manganese(II)'s compounds too narrow.", "Nothing tests how far the two crystals would react in time, or whether this interface could be grown. Other faces, endings or oxygen contents can give very different values."], "substrate": {"formula": "MnTe", "space_group": "P6_3/mmc", "lattice_lengths_A": [4.113, 4.113, 6.571], "face": "(11-20)", "cells_in_the_ending": 1, "outer_planes_before_relaxing": "Mn₂Te₂, Mn₂Te₂ at 2.1 Å", "on_the_relaxed_bare_face": "each element's outermost atom lies at a depth of 0.0 Å for Te and 0.7 Å for Mn", "space_group_note": "The group is that without the spins. The cell was relaxed in a magnetic order of lower symmetry.", "hse06_gap_eV": 1.07, "r2scan_rvv10_gap_without_spin_orbit_coupling_eV": 0.75, "spin_orbit_coupling_included": true, "bare_ionisation_energy_eV": 5.0, "bare_electron_affinity_eV": 3.94}, "film": {"formula": "Ta4N5", "space_group": "I4/m", "lattice_lengths_A": [6.849, 6.849, 4.263], "face": "(001)", "cells_in_the_ending": 1, "outer_planes_before_relaxing": "Ta₄N₅, Ta₄N₅ at 2.1 Å", "on_the_relaxed_bare_face": "each element's outermost atom lies at a depth of 0.0 Å for N and 0.4 Å for Ta", "note": "The lattice lengths are the unstrained crystal's, and the bare levels the strained film's.", "bare_work_function_eV": 2.89}, "fit": "1 cell of Ta₄N₅(001) on 1 of MnTe(11-20), with [010] along [0001], in 46.8 Å² and 98 atoms; the film is strained by +4.0% and −4.0% in the plane and +0.0% along its normal", "values": {"electron_barrier_eV": 0.6, "hole_barrier_eV": 0.46, "work_of_separation_J_per_m2": 0.98, "shortest_distance_across_A": 2.15, "interface_dipole_eV": -1.65}, "standard_errors": {}, "definitions": {"electron_barrier_eV": "The substrate's conduction edge less the Fermi level.", "hole_barrier_eV": "The Fermi level less the substrate's valence edge.", "work_of_separation_J_per_m2": "The energy to part the interface into two relaxed slabs, with the film still strained.", "shortest_distance_across_A": "The shortest distance between an atom of the substrate and one of the film.", "interface_dipole_eV": "How far joining raises the film's levels against the substrate's, from where a common vacuum level puts them."}, "search": ["the learned potential PET-MAD, with D3's dispersion, relaxed 32 placings, and has a work of separation of 0.89 J/m² for this one", "MnTe ends, before relaxing and in one cell of its face, in Mn₂Te₂, Mn₂Te₂ at 2.1 Å", "Ta₄N₅ ends, before relaxing and in one cell of its face, in Ta₄N₅, Ta₄N₅ at 2.1 Å", "the potential has no spin, and was given Mg in place of Mn"], "other_endings": [], "bonding": "shortest distance across 2.15 Å (N–Mn, the film's atom first); contacts within 1.17 times their covalent radii and 0.7 Å of both atoms' shortest: N–Mn 2.1 per nm² at 2.15 Å, Ta–Te 4.3 per nm² at 2.91 Å, Ta–Mn 4.3 per nm² at 3.57 Å", "magnetism": ["bulk MnTe is antiferromagnetic, with 4.3 µB on Mn, which came lowest from 6 collinear starts in VASP's r²SCAN before it was relaxed, by 33 meV for each magnetic atom; longer and non-collinear orders weren't tried, and the real crystal's may differ", "in our DFT code's spheres, which differ from VASP's, its magnetic atoms nearest the interface have 3.8 to 4.3 µB on Mn, against 4.3 µB on Mn at the bare face; inside the slab they have 4.4 µB on Mn", "MnTe's cells are counted as magnetic ones, and its slab's moments needn't cancel", "MnTe's spin–orbit shifts are for one arbitrary direction of its spins", "with spins started as in the bulk, the joined cell has −1.2 µB, and its parts 0.0"], "moments_of_the_structures_atoms_bohr_magnetons": [4.36, -4.36, 0.0, -0.0, 4.42, -4.42, 0.0, 0.0, 4.37, -4.37, 0.0, -0.0, 4.38, -4.38, -0.0, -0.0, 4.35, -4.35, 0.0, -0.0, 4.35, -4.35, -0.0, -0.0, 4.35, -4.35, -0.0, -0.0, 4.37, -4.37, -0.0, -0.0, 4.37, -4.39, -0.0, -0.0, 4.33, -4.39, -0.01, -0.01, 3.85, -4.34, -0.01, -0.01, -0.01, -0.01, -0.0, -0.0, -0.0, 0.0, 0.0, -0.0, -0.0, -0.0, -0.0, -0.0, -0.0, -0.0, -0.0, -0.0, -0.0, -0.0, -0.0, -0.0, -0.0, -0.0, 0.0, -0.0, -0.0, -0.0, -0.0, -0.0, -0.0, -0.01, -0.01, 0.0, -0.0, -0.0, -0.0, -0.0, -0.0, -0.0, -0.0, -0.0, -0.0, -0.01, -0.01, -0.01, -0.01, -0.04, -0.05, -0.02, -0.02, -0.0, 0.01, 0.01, -0.02, -0.02], "structure": {"cell_A": [[6.571, 0.0, 0.0], [0.0, 7.123, 0.0], [0.0, 0.0, 50.4]], "symbols": "Mn Mn Te Te Mn Mn Te Te Mn Mn Te Te Mn Mn Te Te Mn Mn Te Te Mn Mn Te Te Mn Mn Te Te Mn Mn Te Te Mn Mn Te Te Mn Mn Te Te Mn Mn Te Te Ta Ta Ta Ta N N N N N Ta Ta Ta Ta N N N N N Ta Ta Ta Ta N N N N N Ta Ta Ta Ta N N N N N Ta Ta Ta Ta N N N N N Ta Ta Ta Ta N N N N N", "substrate_atoms": 44, "positions_from_the_learned_potential_A": [[6.57, 0.0, 8.43], [3.28, 0.0, 8.44], [4.93, 4.98, 7.68], [1.64, 2.15, 7.68], [6.56, 3.57, 9.84], [3.28, 3.56, 9.85], [4.93, 1.29, 10.28], [1.64, 5.83, 10.28], [6.57, 0.0, 12.39], [3.28, 0.0, 12.39], [4.93, 4.75, 12.22], [1.64, 2.37, 12.22], [0.0, 3.56, 14.42], [3.29, 3.56, 14.42], [4.93, 1.19, 14.42], [1.64, 5.94, 14.42], [0.0, 0.0, 16.48], [3.29, 0.0, 16.48], [4.93, 4.75, 16.48], [1.64, 2.37, 16.48], [0.0, 3.56, 18.54], [3.29, 3.56, 18.54], [4.93, 1.19, 18.54], [1.64, 5.94, 18.54], [0.0, 0.0, 20.59], [3.29, 0.0, 20.59], [4.93, 4.75, 20.59], [1.64, 2.37, 20.59], [0.0, 3.56, 22.65], [3.29, 3.56, 22.65], [4.93, 1.19, 22.65], [1.64, 5.94, 22.65], [6.57, 7.12, 24.71], [3.28, 0.0, 24.75], [4.93, 4.75, 24.8], [1.64, 2.37, 24.8], [6.56, 3.57, 26.93], [3.28, 3.56, 26.9], [4.97, 1.23, 26.87], [1.6, 5.9, 26.87], [6.57, 7.12, 29.16], [3.28, 0.0, 28.64], [4.97, 4.81, 29.03], [1.59, 2.3, 29.03], [4.11, 5.83, 42.35], [2.48, 1.31, 42.35], [1.42, 4.36, 42.33], [5.17, 2.77, 42.33], [3.29, 3.57, 42.72], [4.55, 0.72, 42.6], [2.03, 6.41, 42.59], [5.93, 4.83, 42.55], [0.67, 2.29, 42.55], [0.62, 1.99, 40.36], [5.96, 5.14, 40.37], [4.69, 0.76, 40.36], [1.89, 6.37, 40.36], [0.01, 0.0, 40.3], [1.37, 4.2, 40.36], [5.21, 2.93, 40.37], [2.64, 1.38, 40.36], [3.94, 5.76, 40.36], [3.96, 5.59, 38.24], [2.62, 1.54, 38.24], [1.43, 4.37, 38.22], [5.16, 2.76, 38.22], [3.29, 3.56, 38.22], [4.59, 0.63, 38.22], [2.0, 6.51, 38.22], [5.93, 4.85, 38.22], [0.65, 2.29, 38.22], [0.67, 2.01, 36.06], [5.91, 5.11, 36.06], [4.71, 0.8, 36.09], [1.87, 6.33, 36.09], [0.01, 7.12, 36.11], [1.31, 4.19, 36.12], [5.28, 2.94, 36.11], [2.64, 1.29, 36.11], [3.95, 5.84, 36.12], [3.91, 5.52, 33.97], [2.67, 1.6, 33.97], [1.38, 4.32, 33.97], [5.21, 2.81, 33.96], [3.29, 3.56, 34.02], [4.66, 0.64, 33.96], [1.92, 6.5, 33.96], [5.92, 4.92, 33.95], [0.66, 2.21, 33.95], [0.92, 2.36, 31.85], [5.66, 4.78, 31.85], [4.72, 0.79, 32.0], [1.85, 6.33, 32.0], [6.57, 7.11, 31.39], [1.25, 4.35, 31.75], [5.33, 2.78, 31.75], [2.69, 1.27, 31.85], [3.88, 5.85, 31.85]], "relaxed_positions_A": [[6.57, 0.0, 8.43], [3.28, 0.0, 8.44], [4.93, 4.98, 7.68], [1.64, 2.15, 7.68], [6.56, 3.57, 9.84], [3.28, 3.56, 9.85], [4.93, 1.29, 10.28], [1.64, 5.83, 10.28], [6.57, 0.0, 12.39], [3.28, 0.0, 12.39], [4.93, 4.75, 12.22], [1.64, 2.37, 12.22], [0.0, 3.56, 14.42], [3.29, 3.56, 14.42], [4.93, 1.19, 14.42], [1.64, 5.94, 14.42], [0.0, 0.0, 16.48], [3.29, 0.0, 16.48], [4.93, 4.75, 16.48], [1.64, 2.37, 16.48], [0.0, 3.56, 18.54], [3.29, 3.56, 18.54], [4.93, 1.19, 18.54], [1.64, 5.94, 18.54], [0.0, 0.0, 20.59], [3.29, 0.0, 20.59], [4.93, 4.75, 20.59], [1.64, 2.37, 20.59], [0.0, 3.56, 22.65], [3.29, 3.56, 22.65], [4.93, 1.19, 22.65], [1.64, 5.94, 22.65], [6.57, 7.12, 24.77], [3.28, 0.0, 24.75], [4.94, 4.75, 24.77], [1.63, 2.38, 24.77], [6.57, 3.56, 26.95], [3.28, 3.56, 26.86], [4.93, 1.21, 26.87], [1.64, 5.91, 26.87], [6.56, 7.12, 29.19], [3.29, 0.0, 28.72], [4.99, 4.83, 28.95], [1.57, 2.29, 28.95], [4.11, 5.82, 42.31], [2.48, 1.31, 42.31], [1.42, 4.36, 42.29], [5.16, 2.77, 42.29], [3.29, 3.57, 42.68], [4.55, 0.72, 42.55], [2.03, 6.41, 42.55], [5.93, 4.83, 42.51], [0.66, 2.29, 42.51], [0.62, 1.98, 40.32], [5.96, 5.14, 40.32], [4.69, 0.76, 40.32], [1.89, 6.37, 40.32], [0.01, 0.0, 40.26], [1.37, 4.2, 40.32], [5.21, 2.93, 40.32], [2.64, 1.38, 40.32], [3.94, 5.76, 40.32], [3.96, 5.59, 38.2], [2.62, 1.54, 38.2], [1.43, 4.37, 38.17], [5.15, 2.76, 38.18], [3.29, 3.56, 38.18], [4.59, 0.63, 38.18], [1.99, 6.51, 38.18], [5.93, 4.85, 38.18], [0.65, 2.29, 38.18], [0.67, 2.02, 36.0], [5.91, 5.11, 36.0], [4.72, 0.78, 36.01], [1.87, 6.35, 36.02], [0.01, 7.13, 36.05], [1.32, 4.19, 36.09], [5.26, 2.95, 36.09], [2.64, 1.29, 36.09], [3.94, 5.84, 36.09], [3.93, 5.54, 33.92], [2.65, 1.6, 33.92], [1.4, 4.33, 33.95], [5.19, 2.81, 33.95], [3.29, 3.57, 33.93], [4.65, 0.63, 33.89], [1.93, 6.51, 33.89], [5.93, 4.89, 33.9], [0.65, 2.24, 33.9], [0.91, 2.34, 31.78], [5.68, 4.8, 31.78], [4.71, 0.82, 31.89], [1.87, 6.31, 31.9], [6.57, 7.12, 31.33], [1.27, 4.32, 31.72], [5.32, 2.81, 31.72], [2.67, 1.28, 31.83], [3.91, 5.85, 31.83]], "largest_force_eV_per_A": 0.055}, "run_times": ["structure search with the learned potential PET-MAD and D3 (98 atoms): 208 s on 16 vCPUs (AMD EPYC).", "r²SCAN+rVV10 potentials and edges of a bulk crystal in our DFT code (4 atoms): 6 s on 16 vCPUs (AMD EPYC).", "HSE06 band edges of a bulk crystal in our DFT code (4 atoms): 14 s on 16 vCPUs (AMD EPYC).", "r²SCAN+rVV10 relaxation of a slab in our DFT code, 3 runs (44 to 98 atoms): 71 to 832 s each on 16 vCPUs (Intel Xeon).", "r²SCAN+rVV10 single point of a slab in our DFT code (98 atoms): 285 s on 60 vCPUs (AMD EPYC).", "r²SCAN+rVV10 single point of a slab in our DFT code, 2 runs (44 to 54 atoms): 109 to 198 s each on 16 vCPUs (Intel Xeon)."]}